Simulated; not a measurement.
{"material": "I-42d AgGaTe₂(101) on P2₁/m V₂O₅(001)", "family": "junctions of semiconductors and insulators", "design": {"substrate": "V2O5", "film": "AgGaTe2", "fit": 1}, "method": "One abrupt interface between two stoichiometric slabs in vacuum, at 0 K, with the film strained to the substrate. Indices are on the axes of each space group's standard setting. Each crystal was relaxed beforehand in r²SCAN+rVV10 in VASP. The learned potential PET-MAD ranked its faces and endings, and with D3 chose the arrangement, and but for magnetic metals and some other magnets set the film's thinning and inner displacements and each slab's far face, which DFT holds as they are. r²SCAN+rVV10 in our DFT code (PAW, 480 eV, dipole correction) relaxed up to 6 Å on each side of the interface, and the same atoms of each slab alone, for up to three pairs of endings. The values are those of the pair with the highest work of separation less the cost of its two cuts, which is the potential's less what the bare slabs gain in DFT. Band edges are those of the unstrained bulk crystals in HSE06, plus any spin–orbit shift from r²SCAN in VASP, lined up by the atoms' potentials in each slab's middle, and followed to the interface along any field there.", "check_against_measurements": {"summary": "The valence offsets were compared with published measurements on 103 pairs, whatever face was measured, and the conduction offsets on 40, many of them derived from measured gaps. They were 0.91 and 0.93 eV off (root mean square). Half of the valence offsets were within 0.38 eV, but 19 missed by over 1 eV, and the worst by 3.9 eV. Sorted afterwards, those with a face that is said to be made neutral by a partly filled plane, or with a warning of a field, did no better than predicting no change, and those with a gap of over 6 eV were about 1.2 eV off. The work and the dipole are unchecked. About a fifth of the library was added after this comparison: most of its magnets, ordered alloys and semimetals, every crystal of over 24 atoms, and those with Pr, Nd or a noble gas.", "properties": {"valence offset": {"bar": "missed, with a mean error in a change of 0.92 eV, against a bar of 0.35 and 1.76 for predicting no change", "least_change_taken_as_resolved": "0.95 eV"}, "conduction offset": {"bar": "missed, with a mean error in a change of 0.70 eV, against a bar of 0.35 and 1.42 for predicting no change", "least_change_taken_as_resolved": "0.95 eV"}}}, "known_limit": "Our DFT code often warns that a k-mesh, which is shifted off Γ, lacks the crystal's symmetry. For 107 bulk crystals with that warning, the HSE06 gaps were within 0.1 eV of VASP's. Its effect on the slabs is untested.", "warnings": ["Nothing tests how far the two crystals would react in time, or whether this interface could be grown. Other faces, endings or oxygen contents can give very different values."], "caution": "Some of these results are doubtful; see the notes after them.", "substrate": {"formula": "V2O5", "space_group": "P2_1/m", "lattice_lengths_A": [6.248, 3.549, 6.996], "face": "(001)", "cells_in_the_ending": 1, "outer_planes_before_relaxing": "O, VO at 1.5 Å, O₂ at 2.2 Å, V at 2.8 Å", "on_the_relaxed_bare_face": "each element's outermost atom lies at a depth of 0.0 Å for O and 1.5 Å for V", "hse06_gap_eV": 2.83, "r2scan_rvv10_gap_without_spin_orbit_coupling_eV": 1.75, "spin_orbit_coupling_included": false, "bare_ionisation_energy_eV": 9.77, "bare_electron_affinity_eV": 6.94}, "film": {"formula": "AgGaTe2", "space_group": "I-42d", "lattice_lengths_A": [6.32, 6.32, 12.068], "face": "(101)", "cells_in_the_ending": 1, "outer_planes_before_relaxing": "Te, Ga at 0.6 Å, Te at 1.3 Å, Ga at 2.0 Å", "on_the_relaxed_bare_face": "each element's outermost atom lies at a depth of 0.0 Å for Te, 1.2 Å for Ga and 3.2 Å for Ag", "note": "The lattice lengths are the unstrained crystal's, and the bare levels the strained film's.", "hse06_gap_eV": 1.06, "r2scan_rvv10_gap_without_spin_orbit_coupling_eV": 0.77, "spin_orbit_coupling_included": true, "bare_ionisation_energy_eV": 5.25, "bare_electron_affinity_eV": 4.19}, "fit": "2 cells of AgGaTe₂(101) on 4 of V₂O₅(001), with [010] along [100], in 88.7 Å² and 232 atoms; the film is strained by +4.2% and −1.1% in the plane and −1.1% along its normal", "values": {"valence_offset_eV": 2.55, "conduction_offset_eV": 0.77, "work_of_separation_J_per_m2": 0.31, "shortest_distance_across_A": 1.94, "interface_dipole_eV": -1.97, "alignment": "staggered (type II), with the lower conduction edge in V₂O₅ and the higher valence edge in AgGaTe₂"}, "standard_errors": {"valence_offset_eV": 0.2, "conduction_offset_eV": 0.2, "interface_dipole_eV": 0.2}, "definitions": {"valence_offset_eV": "The film's valence edge less the substrate's.", "conduction_offset_eV": "The film's conduction edge less the substrate's.", "work_of_separation_J_per_m2": "The energy to part the interface into two relaxed slabs, with the film still strained.", "shortest_distance_across_A": "The shortest distance between an atom of the substrate and one of the film.", "interface_dipole_eV": "How far joining raises the film's levels against the substrate's, from where a common vacuum level puts them.", "standard_errors": "Rough allowances for tied endings, a field in a slab, charge in r²SCAN's bands or a semimetal's gap on the k-mesh. They aren't statistical, and leave out the method's own error."}, "search": ["the learned potential PET-MAD, with D3's dispersion, relaxed 32 placings of 2 pairs of endings, and has a work of separation of 0.43 J/m² for this one", "V₂O₅ ends, before relaxing and in one cell of its face, in O, VO at 1.5 Å, O₂ at 2.2 Å, V at 2.8 Å", "AgGaTe₂ ends, before relaxing and in one cell of its face, in Te, Ga at 0.6 Å, Te at 1.3 Å, Ga at 2.0 Å"], "other_endings": ["in the same DFT with AgGaTe₂ ending in Ag, Te at 0.7 Å, Ag at 1.4 Å, Te at 2.2 Å, which ranks 0.03 J/m² behind: valence offset +2.51 eV, conduction offset +0.74 eV, dipole −2.11 eV and work of separation 0.28 J/m², with a bare ionisation energy of 5.14 eV for AgGaTe₂ and Ag–O nearest across (its joined cell's furthest atom, of Ag, moved 1.53 Å; less sure, for charge in r²SCAN's own bands, a rearranged joined cell and a rearranged bare slab)"], "bonding": "shortest distance across 1.94 Å (Ga–O, the film's atom first); contacts within 1.17 times their covalent radii and 0.7 Å of both atoms' shortest: Ga–O 1.1 per nm² at 1.94 Å", "structure": {"cell_A": [[0.0, 6.248, 0.0], [-14.196, 0.0, 0.0], [0.0, 0.0, 57.6]], "symbols": "O O V O O V O O V O O V O O O O V O O V O O V O O V O O O O V O O V O O V O O V O O O O V O O V O O V O O V O O O O V O O V O O V O O V O O O O V O O V O O V O O V O O O O V O O V O O V O O V O O O O V O O V O O V O O V O O O O V O O V O O V O O V O O O O V O O V O O V O O V O O O O V O O V O O V O O V O O O O V O O V O O V O O V O O Ag Te Ag Te Ga Te Ga Te Ag Te Ag Te Ga Te Ga Te Ag Te Ag Te Ga Te Ga Te Ag Te Ag Te Ga Te Ga Te Ag Te Ag Te Ga Te Ga Te Ag Te Ag Te Ga Te Ga Te Ag Te Ag Te Ga Te Ga Te Ag Te Ag Te Ga Te Ga Te", "substrate_atoms": 168, "positions_from_the_learned_potential_A": [[-7.98, 1.88, 7.19], [-7.99, 5.88, 8.57], [-7.98, 1.48, 8.69], [-9.76, 1.51, 9.3], [-7.99, 3.38, 9.43], [-7.99, 4.91, 9.99], [-9.76, 5.21, 10.45], [-7.99, 0.82, 10.93], [-9.76, 1.13, 11.38], [-9.76, 2.66, 11.91], [-7.99, 4.53, 12.08], [-9.76, 4.57, 12.68], [-9.76, 0.15, 12.81], [-7.99, 1.95, 14.18], [-9.76, 4.15, 14.19], [-7.99, 5.95, 15.56], [-7.99, 1.55, 15.7], [-9.76, 1.56, 16.3], [-7.99, 3.43, 16.46], [-7.99, 4.97, 16.99], [-9.76, 5.29, 17.46], [-7.99, 0.85, 17.9], [-9.76, 1.16, 18.37], [-9.76, 2.71, 18.91], [-7.99, 4.58, 19.06], [-9.76, 4.58, 19.66], [-9.76, 0.19, 19.8], [-7.99, 1.99, 21.18], [-9.76, 4.18, 21.19], [-8.0, 6.02, 22.57], [-7.98, 1.61, 22.68], [-9.77, 1.64, 23.31], [-7.99, 3.5, 23.45], [-7.99, 5.03, 23.98], [-9.77, 5.34, 24.46], [-7.99, 0.97, 24.94], [-9.76, 1.3, 25.35], [-9.77, 2.81, 25.93], [-7.99, 4.67, 26.04], [-9.75, 4.76, 26.64], [-9.74, 0.32, 26.81], [-9.73, 4.35, 28.16], [-4.43, 1.88, 7.19], [-4.44, 5.88, 8.57], [-4.43, 1.48, 8.69], [-6.21, 1.51, 9.3], [-4.44, 3.38, 9.43], [-4.44, 4.91, 9.99], [-6.21, 5.21, 10.45], [-4.44, 0.82, 10.93], [-6.21, 1.13, 11.38], [-6.21, 2.66, 11.91], [-4.44, 4.53, 12.08], [-6.21, 4.57, 12.68], [-6.21, 0.15, 12.81], [-4.44, 1.95, 14.18], [-6.21, 4.15, 14.19], [-4.44, 5.95, 15.56], [-4.44, 1.55, 15.7], [-6.21, 1.56, 16.3], [-4.44, 3.43, 16.46], [-4.44, 4.97, 16.99], [-6.21, 5.29, 17.46], [-4.44, 0.85, 17.9], [-6.21, 1.16, 18.37], [-6.21, 2.71, 18.91], [-4.44, 4.58, 19.06], [-6.21, 4.58, 19.66], [-6.21, 0.19, 19.8], [-4.44, 1.99, 21.18], [-6.21, 4.18, 21.19], [-4.43, 6.01, 22.57], [-4.45, 1.61, 22.68], [-6.21, 1.63, 23.3], [-4.43, 3.49, 23.46], [-4.44, 5.03, 23.98], [-6.21, 5.34, 24.44], [-4.44, 0.94, 24.93], [-6.21, 1.25, 25.37], [-6.2, 2.78, 25.92], [-4.43, 4.66, 26.07], [-6.22, 4.68, 26.65], [-6.21, 0.27, 26.82], [-6.27, 4.23, 28.16], [-0.88, 1.88, 7.19], [-0.89, 5.88, 8.57], [-0.89, 1.48, 8.69], [-2.66, 1.51, 9.3], [-0.89, 3.38, 9.43], [-0.89, 4.91, 9.99], [-2.66, 5.21, 10.45], [-0.89, 0.82, 10.93], [-2.67, 1.13, 11.38], [-2.66, 2.66, 11.91], [-0.89, 4.53, 12.08], [-2.66, 4.57, 12.68], [-2.66, 0.15, 12.81], [-0.89, 1.95, 14.18], [-2.66, 4.15, 14.19], [-0.89, 5.95, 15.56], [-0.89, 1.55, 15.7], [-2.66, 1.56, 16.3], [-0.89, 3.43, 16.46], [-0.89, 4.97, 16.99], [-2.66, 5.29, 17.46], [-0.89, 0.85, 17.9], [-2.66, 1.16, 18.37], [-2.66, 2.71, 18.91], [-0.89, 4.58, 19.06], [-2.66, 4.58, 19.66], [-2.66, 0.19, 19.8], [-0.89, 1.99, 21.18], [-2.66, 4.18, 21.19], [-0.84, 6.02, 22.58], [-0.9, 1.62, 22.69], [-2.66, 1.62, 23.3], [-0.88, 3.5, 23.44], [-0.88, 5.03, 23.98], [-2.65, 5.34, 24.45], [-0.88, 0.97, 24.94], [-2.66, 1.26, 25.34], [-2.66, 2.78, 25.88], [-0.86, 4.68, 26.04], [-2.65, 4.7, 26.6], [-2.64, 0.27, 26.8], [-2.57, 4.22, 28.1], [-11.53, 1.88, 7.19], [-11.54, 5.88, 8.57], [-11.53, 1.48, 8.69], [-13.31, 1.51, 9.3], [-11.54, 3.38, 9.43], [-11.54, 4.91, 9.99], [-13.31, 5.21, 10.45], [-11.54, 0.82, 10.93], [-13.31, 1.13, 11.38], [-13.31, 2.66, 11.91], [-11.54, 4.53, 12.08], [-13.31, 4.57, 12.68], [-13.31, 0.15, 12.81], [-11.53, 1.95, 14.18], [-13.31, 4.15, 14.19], [-11.53, 5.95, 15.56], [-11.53, 1.55, 15.7], [-13.31, 1.56, 16.3], [-11.53, 3.43, 16.46], [-11.53, 4.97, 16.99], [-13.31, 5.29, 17.46], [-11.53, 0.85, 17.9], [-13.31, 1.16, 18.37], [-13.31, 2.71, 18.91], [-11.53, 4.58, 19.06], [-13.31, 4.58, 19.66], [-13.31, 0.19, 19.8], [-11.53, 1.99, 21.18], [-13.31, 4.18, 21.19], [-11.56, 6.03, 22.59], [-11.52, 1.63, 22.69], [-13.3, 1.66, 23.33], [-11.53, 3.51, 23.46], [-11.53, 5.04, 23.99], [-13.3, 5.33, 24.51], [-11.54, 0.98, 24.96], [-13.31, 1.34, 25.29], [-13.31, 2.82, 25.94], [-11.56, 4.7, 26.11], [-13.32, 4.85, 26.65], [-13.33, 0.32, 26.82], [-13.38, 4.4, 28.26], [-13.17, 0.73, 49.68], [-11.71, 4.93, 50.41], [-10.26, 0.48, 48.99], [-0.46, 2.59, 48.57], [-12.44, 4.06, 48.08], [-10.32, 2.59, 47.27], [-1.05, 0.88, 46.62], [-13.18, 5.57, 46.02], [-10.99, 0.81, 45.24], [-1.73, 2.34, 44.54], [-13.77, 3.94, 43.83], [-11.55, 2.45, 43.07], [-9.46, 3.98, 42.45], [-0.22, 5.69, 41.77], [-12.26, 0.86, 41.09], [-10.17, 5.57, 40.47], [-0.84, 3.94, 39.71], [-12.87, 2.34, 39.0], [-10.71, 3.94, 38.29], [-1.4, 5.57, 37.53], [-13.51, 0.86, 36.92], [-11.36, 5.69, 36.23], [-9.21, 0.86, 35.55], [-0.01, 2.45, 34.94], [-12.01, 3.95, 34.15], [-9.93, 2.26, 33.46], [-0.59, 0.89, 32.66], [-12.67, 5.44, 31.93], [-10.55, 0.73, 31.35], [-1.38, 2.42, 30.5], [-13.28, 3.65, 30.02], [-11.38, 2.06, 29.33], [-6.07, 3.85, 49.68], [-4.61, 1.81, 50.41], [-3.16, 3.6, 48.99], [-7.56, 5.71, 48.57], [-5.34, 0.93, 48.08], [-3.23, 5.71, 47.27], [-8.15, 4.0, 46.62], [-6.09, 2.44, 46.02], [-3.9, 3.94, 45.24], [-8.83, 5.47, 44.54], [-6.67, 0.82, 43.83], [-4.45, 5.57, 43.07], [-2.37, 0.86, 42.45], [-7.32, 2.56, 41.77], [-5.16, 3.98, 41.09], [-3.07, 2.45, 40.47], [-7.94, 0.81, 39.71], [-5.77, 5.47, 39.0], [-3.61, 0.82, 38.29], [-8.49, 2.45, 37.53], [-6.41, 3.98, 36.92], [-4.26, 2.56, 36.23], [-2.11, 3.98, 35.55], [-7.11, 5.57, 34.94], [-4.89, 0.83, 34.12], [-2.7, 5.47, 33.5], [-7.98, 4.07, 32.73], [-5.57, 2.75, 32.21], [-3.31, 4.01, 31.35], [-8.38, 5.67, 30.52], [-6.14, 0.59, 30.95], [-4.02, 6.02, 29.85]], "relaxed_positions_A": [[-7.98, 1.88, 7.19], [-7.99, 5.88, 8.57], [-7.98, 1.48, 8.69], [-9.76, 1.51, 9.3], [-7.99, 3.38, 9.43], [-7.99, 4.91, 9.99], [-9.76, 5.21, 10.45], [-7.99, 0.82, 10.93], [-9.76, 1.13, 11.38], [-9.76, 2.66, 11.91], [-7.99, 4.53, 12.08], [-9.76, 4.57, 12.68], [-9.76, 0.15, 12.81], [-7.99, 1.95, 14.18], [-9.76, 4.15, 14.19], [-7.99, 5.95, 15.56], [-7.99, 1.55, 15.7], [-9.76, 1.56, 16.3], [-7.99, 3.43, 16.46], [-7.99, 4.97, 16.99], [-9.76, 5.29, 17.46], [-7.99, 0.85, 17.9], [-9.76, 1.16, 18.37], [-9.76, 2.71, 18.91], [-7.99, 4.58, 19.06], [-9.76, 4.58, 19.66], [-9.76, 0.19, 19.8], [-7.99, 1.99, 21.18], [-9.76, 4.18, 21.19], [-8.0, 6.01, 22.57], [-7.98, 1.62, 22.69], [-9.77, 1.62, 23.3], [-7.99, 3.49, 23.45], [-7.99, 5.03, 23.98], [-9.77, 5.35, 24.48], [-7.99, 0.93, 24.92], [-9.76, 1.26, 25.37], [-9.77, 2.79, 25.94], [-7.99, 4.65, 26.06], [-9.76, 4.68, 26.65], [-9.75, 0.28, 26.81], [-9.76, 4.31, 28.18], [-4.43, 1.88, 7.19], [-4.44, 5.88, 8.57], [-4.43, 1.48, 8.69], [-6.21, 1.51, 9.3], [-4.44, 3.38, 9.43], [-4.44, 4.91, 9.99], [-6.21, 5.21, 10.45], [-4.44, 0.82, 10.93], [-6.21, 1.13, 11.38], [-6.21, 2.66, 11.91], [-4.44, 4.53, 12.08], [-6.21, 4.57, 12.68], [-6.21, 0.15, 12.81], [-4.44, 1.95, 14.18], [-6.21, 4.15, 14.19], [-4.44, 5.95, 15.56], [-4.44, 1.55, 15.7], [-6.21, 1.56, 16.3], [-4.44, 3.43, 16.46], [-4.44, 4.97, 16.99], [-6.21, 5.29, 17.46], [-4.44, 0.85, 17.9], [-6.21, 1.16, 18.37], [-6.21, 2.71, 18.91], [-4.44, 4.58, 19.06], [-6.21, 4.58, 19.66], [-6.21, 0.19, 19.8], [-4.44, 1.99, 21.18], [-6.21, 4.18, 21.19], [-4.44, 6.0, 22.56], [-4.44, 1.62, 22.69], [-6.21, 1.62, 23.29], [-4.44, 3.49, 23.45], [-4.44, 5.03, 23.97], [-6.22, 5.34, 24.46], [-4.44, 0.91, 24.91], [-6.21, 1.21, 25.38], [-6.21, 2.75, 25.92], [-4.44, 4.64, 26.06], [-6.22, 4.63, 26.65], [-6.21, 0.24, 26.81], [-6.23, 4.2, 28.17], [-0.88, 1.88, 7.19], [-0.89, 5.88, 8.57], [-0.89, 1.48, 8.69], [-2.66, 1.51, 9.3], [-0.89, 3.38, 9.43], [-0.89, 4.91, 9.99], [-2.66, 5.21, 10.45], [-0.89, 0.82, 10.93], [-2.67, 1.13, 11.38], [-2.66, 2.66, 11.91], [-0.89, 4.53, 12.08], [-2.66, 4.57, 12.68], [-2.66, 0.15, 12.81], [-0.89, 1.95, 14.18], [-2.66, 4.15, 14.19], [-0.89, 5.95, 15.56], [-0.89, 1.55, 15.7], [-2.66, 1.56, 16.3], [-0.89, 3.43, 16.46], [-0.89, 4.97, 16.99], [-2.66, 5.29, 17.46], [-0.89, 0.85, 17.9], [-2.66, 1.16, 18.37], [-2.66, 2.71, 18.91], [-0.89, 4.58, 19.06], [-2.66, 4.58, 19.66], [-2.66, 0.19, 19.8], [-0.89, 1.99, 21.18], [-2.66, 4.18, 21.19], [-0.85, 6.01, 22.57], [-0.9, 1.63, 22.69], [-2.66, 1.61, 23.28], [-0.89, 3.5, 23.44], [-0.88, 5.03, 23.98], [-2.65, 5.34, 24.45], [-0.88, 0.94, 24.92], [-2.66, 1.22, 25.36], [-2.66, 2.76, 25.9], [-0.87, 4.66, 26.04], [-2.65, 4.63, 26.6], [-2.65, 0.24, 26.79], [-2.6, 4.21, 28.12], [-11.53, 1.88, 7.19], [-11.54, 5.88, 8.57], [-11.53, 1.48, 8.69], [-13.31, 1.51, 9.3], [-11.54, 3.38, 9.43], [-11.54, 4.91, 9.99], [-13.31, 5.21, 10.45], [-11.54, 0.82, 10.93], [-13.31, 1.13, 11.38], [-13.31, 2.66, 11.91], [-11.54, 4.53, 12.08], [-13.31, 4.57, 12.68], [-13.31, 0.15, 12.81], [-11.53, 1.95, 14.18], [-13.31, 4.15, 14.19], [-11.53, 5.95, 15.56], [-11.53, 1.55, 15.7], [-13.31, 1.56, 16.3], [-11.53, 3.43, 16.46], [-11.53, 4.97, 16.99], [-13.31, 5.29, 17.46], [-11.53, 0.85, 17.9], [-13.31, 1.16, 18.37], [-13.31, 2.71, 18.91], [-11.53, 4.58, 19.06], [-13.31, 4.58, 19.66], [-13.31, 0.19, 19.8], [-11.53, 1.99, 21.18], [-13.31, 4.18, 21.19], [-11.56, 6.02, 22.59], [-11.53, 1.64, 22.69], [-13.31, 1.65, 23.32], [-11.53, 3.5, 23.45], [-11.53, 5.04, 23.99], [-13.3, 5.33, 24.52], [-11.54, 0.95, 24.94], [-13.31, 1.3, 25.33], [-13.31, 2.8, 25.96], [-11.56, 4.68, 26.1], [-13.32, 4.79, 26.65], [-13.33, 0.29, 26.81], [-13.39, 4.37, 28.26], [-13.17, 0.71, 49.66], [-11.7, 4.91, 50.39], [-10.25, 0.46, 48.97], [-0.46, 2.57, 48.55], [-12.44, 4.04, 48.06], [-10.32, 2.56, 47.25], [-1.05, 0.86, 46.6], [-13.18, 5.55, 46.0], [-10.99, 0.79, 45.22], [-1.72, 2.32, 44.51], [-13.76, 3.92, 43.81], [-11.54, 2.42, 43.05], [-9.46, 3.96, 42.43], [-0.21, 5.67, 41.75], [-12.25, 0.83, 41.07], [-10.16, 5.55, 40.45], [-0.84, 3.91, 39.69], [-12.87, 2.32, 38.98], [-10.71, 3.92, 38.27], [-1.39, 5.55, 37.51], [-13.5, 0.84, 36.9], [-11.35, 5.67, 36.21], [-9.2, 0.83, 35.53], [-0.01, 2.43, 34.92], [-12.03, 3.95, 34.13], [-9.92, 2.27, 33.44], [-0.58, 0.9, 32.64], [-12.65, 5.44, 31.9], [-10.5, 0.75, 31.35], [-1.4, 2.4, 30.48], [-13.26, 3.61, 30.04], [-11.43, 1.95, 29.29], [-6.07, 3.83, 49.66], [-4.61, 1.79, 50.39], [-3.15, 3.58, 48.97], [-7.55, 5.69, 48.55], [-5.34, 0.91, 48.06], [-3.22, 5.69, 47.25], [-8.14, 3.98, 46.6], [-6.08, 2.42, 46.0], [-3.89, 3.91, 45.22], [-8.82, 5.45, 44.51], [-6.66, 0.8, 43.81], [-4.45, 5.55, 43.05], [-2.36, 0.84, 42.43], [-7.31, 2.54, 41.75], [-5.16, 3.96, 41.07], [-3.06, 2.43, 40.45], [-7.93, 0.79, 39.69], [-5.77, 5.45, 38.98], [-3.61, 0.8, 38.27], [-8.49, 2.42, 37.51], [-6.4, 3.96, 36.9], [-4.25, 2.54, 36.21], [-2.1, 3.96, 35.53], [-7.11, 5.55, 34.92], [-4.9, 0.83, 34.08], [-2.68, 5.48, 33.49], [-7.99, 4.09, 32.7], [-5.56, 2.78, 32.19], [-3.29, 4.01, 31.36], [-8.36, 5.7, 30.5], [-6.12, 0.61, 30.98], [-4.02, 6.02, 29.82]], "largest_force_eV_per_A": 0.019}, "notes_on_the_results": {"warnings": ["In r²SCAN's narrower gaps the two crystals' bands overlap, so charge that passes between them may make the offsets too small."]}, "run_times": ["structure search with the learned potential PET-MAD and D3 (232 atoms): 673 s on 16 vCPUs (AMD EPYC).", "r²SCAN+rVV10 potentials and edges of a bulk crystal in our DFT code, 2 runs (8 to 14 atoms): 6 to 8 s each on 16 vCPUs (AMD EPYC).", "HSE06 band edges of a bulk crystal in our DFT code, 2 runs (8 to 14 atoms): 11 to 13 s each on 16 vCPUs (AMD EPYC).", "r²SCAN+rVV10 relaxation of a slab in our DFT code, 5 runs (64 to 232 atoms): 101 to 1,878 s each on 16 vCPUs (AMD EPYC).", "r²SCAN+rVV10 single point of a slab in our DFT code, 5 runs (64 to 232 atoms): 65 to 602 s each on 16 vCPUs (AMD EPYC, Intel Xeon)."]}